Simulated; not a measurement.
{"material": "Fm-3m Al(111) on I4/mmm Ba₂HfS₄(001)", "family": "metals on semiconductors and insulators", "design": {"substrate": "Ba2HfS4", "film": "Al", "fit": 1}, "method": "One abrupt interface between two stoichiometric slabs in vacuum, at 0 K, with the film strained to the substrate. Indices are on the axes of each space group's standard setting. Each crystal was relaxed beforehand in r²SCAN+rVV10 in VASP. The learned potential PET-MAD ranked its faces and endings, and with D3 chose the arrangement, and but for magnetic metals and some other magnets set the film's thinning and inner displacements and each slab's far face, which DFT holds as they are. r²SCAN+rVV10 in our DFT code (PAW, 480 eV, dipole correction) relaxed up to 6 Å on each side of the interface, and the same atoms of each slab alone, for up to three pairs of endings. The values are those of the pair with the highest work of separation less the cost of its two cuts, which is the potential's less what the bare slabs gain in DFT. Band edges are those of the unstrained bulk crystals in HSE06, plus any spin–orbit shift from r²SCAN in VASP, lined up by the atoms' potentials in each slab's middle, and followed to the interface along any field there.", "check_against_measurements": {"summary": "The barriers were compared with published measurements on 249 pairs, whatever face was measured and with a pair's two barriers related by its measured gap, and were 0.45 eV off for electrons and 0.53 for holes (root mean square), with the largest misses on wide gaps. Their differences between two substrates under one metal beat predicting none, though for electrons only narrowly without the gaps of over 5 eV, but those between two metals on one substrate didn't: they were 0.44 eV off against 0.38, though 70% of those measured at 0.2 eV or more had the right sign. The works were compared with those of 62 pairs, mostly from liquid drops on ceramics or glass and then raised by 28% (the median by which the solid metals' calculated surface energies exceed their liquids' measured surface tensions), and were 0.76 J/m² too high on average, most of all on nitrides, SiC and diamond, and their differences were worse than predicting none (1.04 against 0.54 J/m²). The dipole is unchecked. Where two metals' barriers were calculated to differ by 0.65 eV or more, the measured difference was typically a third of that, so a ranking of metals is the calculation's, and may not hold in real contacts. The 25 electron barriers that were calculated at 0.6 eV or less, with 1.5 eV or more for holes, were 0.5 eV too low on average. About a fifth of the library was added after this comparison: most of its magnets, ordered alloys and semimetals, every crystal of over 24 atoms, and those with Pr, Nd or a noble gas. Eleven electron barriers with those metals, seven of them Cr's, were then 0.77 eV off, or 0.43 without Cr on BN, which was 2.2 eV too low. Three more were stopped unfinished.", "properties": {"electron barrier": {"bar": "missed, with an error in a change of substrate of 0.63 eV, against a bar of 0.40 and 1.31 for predicting no change", "least_change_taken_as_resolved": "0.65 eV"}, "hole barrier": {"bar": "missed, with an error in a change of substrate of 0.80 eV, against a bar of 0.40 and 1.71 for predicting no change", "least_change_taken_as_resolved": "0.8 eV"}}, "failed": {"a barrier's change between two metals on one substrate": "an error of 0.44 eV, against a bar of 0.40 and 0.38 for predicting no change", "work of separation": "an error in a change of 1.04 J/m², against a bar of 0.45 and 0.54 for predicting no change"}}, "known_limit": "Against measurements of liquid metals on crystals with a gap, this method's works of separation did worse than predicting no change. They are those of ideal, clean faces, and can be many times the measured ones, above all on diamond, SiC and nitrides. Our DFT code often warns that a k-mesh, which is shifted off Γ, lacks the crystal's symmetry. For 107 bulk crystals with that warning, the HSE06 gaps were within 0.1 eV of VASP's. Its effect on the slabs is untested.", "warnings": ["Nothing tests whether the two crystals would react, or whether this interface could be grown. Other faces, endings or oxygen contents can give very different values."], "caution": "Some of these results are doubtful; see the notes after them.", "substrate": {"formula": "Ba2HfS4", "space_group": "I4/mmm", "lattice_lengths_A": [4.922, 4.922, 15.737], "face": "(001)", "cells_in_the_ending": 1, "outer_planes_before_relaxing": "S, Ba at 0.3 Å, HfS₂ at 2.6 Å", "hse06_gap_eV": 1.62, "r2scan_rvv10_gap_without_spin_orbit_coupling_eV": 1.15, "spin_orbit_coupling_included": true, "bare_ionisation_energy_eV": 4.9, "bare_electron_affinity_eV": 3.27}, "film": {"formula": "Al", "space_group": "Fm-3m", "lattice_lengths_A": [3.978, 3.978, 3.978], "face": "(111)", "cells_in_the_ending": 1, "outer_planes_before_relaxing": "Al, Al at 2.3 Å", "note": "The lattice lengths are the unstrained crystal's, and the bare levels the strained film's.", "bare_work_function_eV": 4.12}, "fit": "14 cells of Al(111) on 4 of Ba₂HfS₄(001), with [1-21] along [010], in 96.9 Å² and 168 atoms; the film is strained by +1.0% and +0.0% in the plane and −0.2% along its normal", "values": {"electron_barrier_eV": -0.51, "hole_barrier_eV": 2.13, "work_of_separation_J_per_m2": 0.7, "shortest_distance_across_A": 2.36, "interface_dipole_eV": 1.35}, "standard_errors": {"electron_barrier_eV": 0.51, "hole_barrier_eV": 0.51, "interface_dipole_eV": 0.51}, "definitions": {"electron_barrier_eV": "The substrate's conduction edge less the Fermi level.", "hole_barrier_eV": "The Fermi level less the substrate's valence edge.", "work_of_separation_J_per_m2": "The energy to part the interface into two relaxed slabs, with the film still strained.", "shortest_distance_across_A": "The shortest distance between an atom of the substrate and one of the film.", "interface_dipole_eV": "How far joining raises the film's levels against the substrate's, from where a common vacuum level puts them.", "standard_errors": "Rough allowances for tied endings, a field in a slab, charge in r²SCAN's bands or a semimetal's gap on the k-mesh. They aren't statistical, and leave out the method's own error."}, "search": ["the learned potential PET-MAD, with D3's dispersion, relaxed 32 placings, and has a work of separation of 0.80 J/m² for this one", "Ba₂HfS₄ ends, before relaxing and in one cell of its face, in S, Ba at 0.3 Å, HfS₂ at 2.6 Å"], "other_endings": [], "bonding": "shortest distance across 2.36 Å (Al–S, the film's atom first); contacts within 1.17 times their covalent radii and 0.7 Å of both atoms' shortest: Al–S 4.1 per nm² at 2.36–2.46 Å, Al–Ba 7.2 per nm² at 3.42–3.93 Å", "structure": {"cell_A": [[4.922, 0.0, 0.0], [0.0, 19.688, 0.0], [0.0, 0.0, 50.4]], "symbols": "S Ba Hf S S Ba S S Ba Hf S S Ba S S Ba Hf S S Ba S S Ba Hf S S Ba S S Ba Hf S S Ba S S Ba Hf S S Ba S S Ba Hf S S Ba S S Ba Hf S S Ba S S Ba Hf S S Ba S S Ba Hf S S Ba S S Ba Hf S S Ba S S Ba Hf S S Ba S Al Al Al Al Al Al Al Al Al Al Al Al Al Al Al Al Al Al Al Al Al Al Al Al Al Al Al Al Al Al Al Al Al Al Al Al Al Al Al Al Al Al Al Al Al Al Al Al Al Al Al Al Al Al Al Al Al Al Al Al Al Al Al Al Al Al Al Al Al Al Al Al Al Al Al Al Al Al Al Al Al Al Al Al", "substrate_atoms": 84, "positions_from_the_learned_potential_A": [[4.92, 4.92, 7.6], [2.46, 2.46, 8.02], [0.0, 4.92, 10.12], [2.46, 4.92, 10.16], [0.0, 2.46, 10.16], [2.46, 2.46, 12.39], [4.92, 4.92, 12.71], [2.46, 2.46, 15.46], [4.92, 4.92, 15.78], [2.46, 2.46, 18.02], [4.92, 2.46, 18.02], [2.46, 4.92, 18.02], [0.0, 0.0, 20.26], [2.46, 2.46, 20.58], [4.92, 4.92, 23.33], [2.46, 2.46, 23.65], [4.92, 0.0, 25.82], [2.46, 0.0, 25.92], [0.0, 2.47, 25.96], [2.46, 2.48, 28.09], [0.0, 0.03, 28.46], [4.92, 9.84, 7.6], [2.46, 7.38, 8.02], [0.0, 9.84, 10.12], [2.46, 9.84, 10.16], [0.0, 7.38, 10.16], [2.46, 7.38, 12.39], [4.92, 9.84, 12.71], [2.46, 7.38, 15.46], [4.92, 9.84, 15.78], [2.46, 7.38, 18.02], [4.92, 7.38, 18.02], [2.46, 9.84, 18.02], [0.0, 4.92, 20.26], [2.46, 7.38, 20.58], [4.92, 9.84, 23.33], [2.46, 7.38, 23.65], [4.92, 4.93, 25.81], [2.46, 4.9, 25.91], [0.0, 7.38, 25.83], [2.46, 7.38, 27.98], [0.01, 5.06, 28.48], [4.92, 14.76, 7.6], [2.46, 12.3, 8.02], [0.0, 14.76, 10.12], [2.46, 14.76, 10.16], [0.0, 12.3, 10.16], [2.46, 12.31, 12.39], [4.92, 14.77, 12.71], [2.46, 12.31, 15.46], [4.92, 14.77, 15.78], [2.46, 12.31, 18.02], [4.92, 12.31, 18.02], [2.46, 14.77, 18.02], [0.0, 9.84, 20.26], [2.46, 12.31, 20.58], [4.92, 14.77, 23.33], [2.46, 12.31, 23.65], [4.92, 9.83, 25.81], [2.46, 9.86, 25.91], [0.0, 12.29, 25.96], [2.46, 12.27, 28.1], [0.01, 9.7, 28.48], [4.92, 19.68, 7.6], [2.46, 17.23, 8.02], [0.0, 19.69, 10.12], [2.46, 19.69, 10.16], [0.0, 17.23, 10.16], [2.46, 17.23, 12.39], [4.92, 19.69, 12.71], [2.46, 17.23, 15.46], [4.92, 19.69, 15.78], [2.46, 17.23, 18.02], [4.92, 17.23, 18.02], [2.46, 19.69, 18.02], [0.0, 14.77, 20.26], [2.46, 17.23, 20.58], [4.92, 19.69, 23.33], [2.46, 17.23, 23.65], [4.92, 14.75, 25.82], [2.46, 14.76, 25.92], [4.92, 17.22, 25.94], [2.45, 17.23, 28.09], [0.0, 14.74, 28.47], [0.9, 1.73, 42.8], [1.72, 0.33, 40.49], [0.08, 0.34, 38.2], [0.9, 1.74, 35.91], [1.71, 0.33, 33.66], [0.07, 0.32, 30.78], [0.9, 4.54, 42.8], [1.72, 3.14, 40.49], [0.08, 3.15, 38.2], [0.9, 4.55, 35.91], [1.72, 3.15, 33.66], [0.05, 3.1, 31.37], [3.36, 3.14, 42.8], [4.18, 1.74, 40.49], [2.54, 1.74, 38.2], [3.36, 3.15, 35.91], [4.21, 1.73, 33.65], [2.53, 1.7, 31.47], [0.9, 7.36, 42.8], [1.72, 5.96, 40.49], [0.08, 5.96, 38.2], [0.9, 7.37, 35.91], [1.71, 5.97, 33.62], [0.01, 5.89, 30.73], [3.36, 5.95, 42.8], [4.18, 4.55, 40.49], [2.54, 4.55, 38.2], [3.36, 5.96, 35.91], [4.21, 4.59, 33.6], [2.49, 4.56, 31.41], [0.9, 10.17, 42.8], [1.72, 8.77, 40.49], [0.08, 8.77, 38.2], [0.9, 10.18, 35.91], [1.71, 8.76, 33.63], [0.01, 8.86, 30.73], [3.36, 8.76, 42.8], [4.18, 7.36, 40.49], [2.54, 7.37, 38.2], [3.36, 8.77, 35.91], [4.22, 7.37, 33.55], [2.48, 7.37, 31.38], [0.9, 12.98, 42.8], [1.72, 11.58, 40.49], [0.08, 11.59, 38.2], [0.9, 12.99, 35.91], [1.72, 11.58, 33.66], [0.05, 11.64, 31.37], [3.36, 11.58, 42.8], [4.18, 10.17, 40.49], [2.54, 10.18, 38.2], [3.36, 11.59, 35.91], [4.21, 10.15, 33.6], [2.49, 10.18, 31.41], [0.9, 15.79, 42.8], [1.72, 14.39, 40.49], [0.08, 14.4, 38.2], [0.9, 15.8, 35.91], [1.71, 14.4, 33.66], [0.06, 14.42, 30.78], [3.36, 14.39, 42.8], [4.18, 12.99, 40.49], [2.54, 12.99, 38.2], [3.36, 14.4, 35.91], [4.21, 13.0, 33.65], [2.53, 13.04, 31.47], [0.9, 18.61, 42.8], [1.72, 17.21, 40.49], [0.08, 17.21, 38.2], [0.9, 18.62, 35.91], [1.72, 17.21, 33.66], [0.06, 17.21, 31.4], [3.36, 17.2, 42.8], [4.18, 15.8, 40.49], [2.54, 15.8, 38.2], [3.36, 17.21, 35.91], [4.21, 15.78, 33.63], [2.52, 15.79, 31.44], [3.36, 0.32, 42.8], [4.18, 18.61, 40.49], [2.54, 18.62, 38.2], [3.36, 0.34, 35.91], [4.21, 18.64, 33.63], [2.52, 18.64, 31.44]], "relaxed_positions_A": [[4.92, 4.92, 7.6], [2.46, 2.46, 8.02], [0.0, 4.92, 10.12], [2.46, 4.92, 10.16], [0.0, 2.46, 10.16], [2.46, 2.46, 12.39], [4.92, 4.92, 12.71], [2.46, 2.46, 15.46], [4.92, 4.92, 15.78], [2.46, 2.46, 18.02], [4.92, 2.46, 18.02], [2.46, 4.92, 18.02], [0.0, 0.0, 20.26], [2.46, 2.46, 20.58], [4.92, 4.92, 23.33], [2.46, 2.46, 23.65], [4.92, 0.01, 25.84], [2.46, 0.0, 25.9], [-0.0, 2.47, 25.94], [2.46, 2.49, 28.07], [0.01, 0.05, 28.46], [4.92, 9.84, 7.6], [2.46, 7.38, 8.02], [0.0, 9.84, 10.12], [2.46, 9.84, 10.16], [0.0, 7.38, 10.16], [2.46, 7.38, 12.39], [4.92, 9.84, 12.71], [2.46, 7.38, 15.46], [4.92, 9.84, 15.78], [2.46, 7.38, 18.02], [4.92, 7.38, 18.02], [2.46, 9.84, 18.02], [0.0, 4.92, 20.26], [2.46, 7.38, 20.58], [4.92, 9.84, 23.33], [2.46, 7.38, 23.65], [4.92, 4.94, 25.83], [2.46, 4.91, 25.89], [0.0, 7.38, 25.81], [2.47, 7.38, 27.97], [0.01, 5.08, 28.47], [4.92, 14.76, 7.6], [2.46, 12.3, 8.02], [0.0, 14.76, 10.12], [2.46, 14.76, 10.16], [0.0, 12.3, 10.16], [2.46, 12.31, 12.39], [4.92, 14.77, 12.71], [2.46, 12.31, 15.46], [4.92, 14.77, 15.78], [2.46, 12.31, 18.02], [4.92, 12.31, 18.02], [2.46, 14.77, 18.02], [0.0, 9.84, 20.26], [2.46, 12.31, 20.58], [4.92, 14.77, 23.33], [2.46, 12.31, 23.65], [4.92, 9.83, 25.83], [2.46, 9.86, 25.89], [-0.0, 12.29, 25.94], [2.46, 12.27, 28.07], [0.01, 9.68, 28.47], [4.92, 19.68, 7.6], [2.46, 17.23, 8.02], [0.0, 19.69, 10.12], [2.46, 19.69, 10.16], [0.0, 17.23, 10.16], [2.46, 17.23, 12.39], [4.92, 19.69, 12.71], [2.46, 17.23, 15.46], [4.92, 19.69, 15.78], [2.46, 17.23, 18.02], [4.92, 17.23, 18.02], [2.46, 19.69, 18.02], [0.0, 14.77, 20.26], [2.46, 17.23, 20.58], [4.92, 19.69, 23.33], [2.46, 17.23, 23.65], [4.92, 14.76, 25.84], [2.46, 14.76, 25.9], [4.92, 17.23, 25.94], [2.45, 17.22, 28.09], [0.01, 14.72, 28.46], [0.87, 1.73, 42.86], [1.69, 0.33, 40.55], [0.05, 0.34, 38.26], [0.87, 1.74, 35.97], [1.67, 0.34, 33.67], [0.06, 0.3, 30.81], [0.87, 4.55, 42.86], [1.69, 3.15, 40.55], [0.05, 3.15, 38.26], [0.87, 4.56, 35.97], [1.7, 3.16, 33.68], [0.07, 3.1, 31.36], [3.33, 3.14, 42.86], [4.15, 1.74, 40.55], [2.51, 1.74, 38.26], [3.33, 3.15, 35.97], [4.18, 1.73, 33.67], [2.53, 1.7, 31.46], [0.87, 7.36, 42.86], [1.69, 5.96, 40.55], [0.05, 5.96, 38.26], [0.87, 7.37, 35.97], [1.68, 5.97, 33.64], [0.04, 5.9, 30.79], [3.33, 5.95, 42.86], [4.15, 4.55, 40.55], [2.51, 4.56, 38.26], [3.33, 5.96, 35.97], [4.18, 4.59, 33.63], [2.5, 4.55, 31.4], [0.87, 10.17, 42.86], [1.69, 8.77, 40.55], [0.05, 8.78, 38.26], [0.87, 10.18, 35.97], [1.68, 8.77, 33.64], [0.04, 8.85, 30.79], [3.33, 8.77, 42.86], [4.15, 7.37, 40.55], [2.51, 7.37, 38.26], [3.33, 8.78, 35.97], [4.21, 7.37, 33.56], [2.49, 7.37, 31.38], [0.87, 12.98, 42.86], [1.69, 11.58, 40.55], [0.05, 11.59, 38.26], [0.87, 12.99, 35.97], [1.7, 11.58, 33.68], [0.07, 11.65, 31.36], [3.33, 11.58, 42.86], [4.15, 10.18, 40.55], [2.51, 10.18, 38.26], [3.33, 11.59, 35.97], [4.18, 10.15, 33.63], [2.5, 10.19, 31.4], [0.87, 15.8, 42.86], [1.69, 14.4, 40.55], [0.05, 14.4, 38.26], [0.87, 15.81, 35.97], [1.67, 14.4, 33.67], [0.06, 14.44, 30.81], [3.33, 14.39, 42.86], [4.15, 12.99, 40.55], [2.51, 12.99, 38.26], [3.33, 14.4, 35.97], [4.18, 13.01, 33.67], [2.53, 13.04, 31.46], [0.87, 18.61, 42.86], [1.69, 17.21, 40.55], [0.05, 17.21, 38.26], [0.87, 18.62, 35.97], [1.71, 17.21, 33.69], [0.07, 17.22, 31.39], [3.33, 17.2, 42.86], [4.15, 15.8, 40.55], [2.51, 15.81, 38.26], [3.33, 17.21, 35.97], [4.18, 15.78, 33.66], [2.52, 15.8, 31.44], [3.33, 0.33, 42.86], [4.15, 18.62, 40.55], [2.51, 18.62, 38.26], [3.33, 0.34, 35.97], [4.18, 18.64, 33.66], [2.52, 18.63, 31.44]], "largest_force_eV_per_A": 0.011}, "notes_on_the_results": {"warnings": ["The Fermi level has reached r²SCAN's own conduction band, whose carriers hold it back, so the barriers are less sure. The edges are read just behind the relaxed atoms.", "A negative barrier's size isn't reliable, since the edges were corrected after the charge had settled, and the k-mesh misses the band's extremum. It means that there is little or no barrier, and that the other is about the gap."]}, "run_times": ["structure search with the learned potential PET-MAD and D3 (168 atoms): 195 s on 16 vCPUs (AMD EPYC).", "r²SCAN+rVV10 potentials and edges of a bulk crystal in our DFT code (7 atoms): 10 s on 16 vCPUs (AMD EPYC).", "HSE06 band edges of a bulk crystal in our DFT code (7 atoms): 9 s on 16 vCPUs (AMD EPYC).", "r²SCAN+rVV10 relaxation of a slab in our DFT code, 3 runs (84 to 168 atoms): 19 to 412 s each on 16 vCPUs (AMD EPYC).", "r²SCAN+rVV10 single point of a slab in our DFT code, 3 runs (84 to 168 atoms): 20 to 374 s each on 16 vCPUs (AMD EPYC, Intel Xeon)."]}